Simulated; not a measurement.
{"property": "energy of a planar fault", "host": "AlSb", "host_structure": "zinc-blende", "fault": "antiphase boundary on (1 1 0)", "condition": "2×10²⁰ free electrons per cm³", "series": ["The antiphase boundary on (1 1 0) in zinc-blende AlSb, by free carriers"], "definition": "The energy is the excess over the perfect crystal, for each unit of the fault's area. The two elements change places across the boundary, so that as built like atoms bond, as many of each. As it relaxed, its two sides moved 0.2 Å sideways from the ideal structure's. The carriers have a uniform background of opposite charge in place of dopants, in the neutral crystal's lattice. The smearing weakens their binding, and a deep level can draw only on the carriers of this short cell.", "method": "r²SCAN, with plane waves and PAW, in a periodic cell of 56 atoms with no vacuum, and two boundaries in its 61 Å. Its structure was searched for in the unstrained neutral crystal. The learned potential PET-MAD relaxed 4 shaken starts, and 4 in cells doubled in the plane. r²SCAN relaxed the ideal structure, the potential's lowest and a shake of the best, with the atoms and the cell's third vector free. No atom was added or removed. The best was then shaken and relaxed again with the free carriers, so a quite different form that this favours would be missed. The plane waves faded out smoothly about a cutoff of 300 eV, with Gaussian smearing of 0.1 eV, and energies are taken to zero width. It was relaxed on 12×8×1 k-points, and its energy is on 23×17×2. The DFT code's search for lower electronic states ran on each final structure, and included magnetic ones. HSE06, PBEsol and LDA repeated it as single points on r²SCAN's structures, at 300, 300 and 300 eV. The structures were scaled by 0.997 for PBEsol and 0.989 for LDA, which brings the pure host to that functional's own volume. HSE06 took the coarser mesh, and its energies add r²SCAN's change from that to the finer one. There is no spin–orbit coupling, and no vibration or temperature. Neighbours are listed out to 3.26 Å, or to 1.22 times the nearest one's distance if that is more.", "known_errors": "Boundaries of this sort haven't been checked against measurements. Cells half as long again moved 14 faults' energies by 1.2 mJ/m² (0.5%) on average, and at most by 9 (2.5%). A search with about three times the starts changed none of 19 boundaries drawn at random. The effect of strain or of carriers hasn't been checked against measurements.", "fault_energy_mJ_per_m2": {"r2SCAN": 437, "HSE06": 425, "PBEsol": 388, "LDA": 407}, "agreement": "The methods agree on the sign. They span 49, or 12% of their mean size.", "at_the_fault_r2SCAN": {"energy_for_each_cell_of_the_plane_meV": 736.1, "area_of_that_cell_ang2": 26.99, "on_the_coarser_mesh_mJ_per_m2": 438, "expansion_along_the_normal_ang": 0.077, "nearest_inequivalent_atoms": [{"element": "Sb", "height_ang": -5.49, "neighbours_ang": "3 Al at 2.676, 1 Al at 2.682"}, {"element": "Al", "height_ang": -3.31, "neighbours_ang": "2 Sb at 2.670, 1 Sb at 2.682, 1 Sb at 2.690"}, {"element": "Sb", "height_ang": -3.31, "neighbours_ang": "3 Al at 2.669, 1 Al at 2.687"}, {"element": "Sb", "height_ang": -1.2, "neighbours_ang": "3 Al at 2.692, 1 Sb at 2.847"}, {"element": "Al", "height_ang": -1.03, "neighbours_ang": "1 Al at 2.551, 1 Sb at 2.687, 2 Sb at 2.693"}]}, "perfect_crystal_r2SCAN": {"space_group": "F-43m (216)", "unstrained_cell_to_which_the_indices_refer": {"a_ang": 6.178, "b_ang": 6.178, "c_ang": 6.178, "alpha": 90.0, "beta": 90.0, "gamma": 90.0}, "bulk_modulus_at_fixed_shape_and_sites_GPa": 56, "unstrained_gap_eV": 1.5, "atoms": [{"element": "Al", "neighbours_ang": "4 Sb at 2.675", "bader_charge_e": 1.83}, {"element": "Sb", "neighbours_ang": "4 Al at 2.675", "bader_charge_e": -1.84}]}, "structure_r2SCAN": {"space_group": "Pnnm (58)", "cell_ang": [[4.368, 0.0, 0.0], [0.0, 6.178, 0.0], [0.0, 0.0, 61.311]], "atoms_ang": ["Al 2.184 3.198 1.020", "Sb -0.001 4.743 1.022", "Al -0.001 0.109 3.209", "Sb 2.184 1.654 3.204", "Al 2.184 3.198 5.390", "Sb -0.001 4.743 5.394", "Al -0.001 0.110 7.583", "Sb 2.184 1.655 7.573", "Al 2.184 3.198 9.759", "Sb -0.001 4.742 9.769", "Al -0.001 0.133 11.944", "Sb 2.184 1.668 11.944", "Al 2.184 3.078 14.231", "Sb -0.001 4.644 14.055", "Sb -0.001 -0.005 16.457", "Al 2.184 1.560 16.281", "Sb 2.184 2.970 18.569", "Al -0.001 4.506 18.568", "Sb -0.001 -0.103 20.743", "Al 2.184 1.441 20.754", "Sb 2.184 2.984 22.940", "Al -0.001 4.528 22.930", "Sb -0.001 -0.105 25.118", "Al 2.184 1.441 25.123", "Sb 2.184 2.985 27.308", "Al -0.001 4.530 27.303", "Sb -0.001 -0.104 29.490", "Al 2.184 1.441 29.493", "Sb 2.184 2.984 31.678", "Al -0.001 4.530 31.675", "Sb -0.001 -0.104 33.860", "Al 2.184 1.441 33.865", "Sb 2.184 2.984 36.050", "Al -0.001 4.530 36.045", "Sb -0.001 -0.105 38.228", "Al 2.184 1.439 38.238", "Sb 2.184 2.985 40.425", "Al -0.001 4.530 40.414", "Sb -0.001 -0.119 42.599", "Al 2.184 1.417 42.600", "Sb 2.184 3.084 44.711", "Al -0.001 4.649 44.887", "Al -0.001 -0.010 46.937", "Sb 2.184 1.555 47.113", "Al 2.184 3.222 49.224", "Sb -0.001 4.757 49.224", "Al -0.001 0.109 51.409", "Sb 2.184 1.653 51.399", "Al 2.184 3.199 53.586", "Sb -0.001 4.744 53.596", "Al -0.001 0.109 55.778", "Sb 2.184 1.654 55.774", "Al 2.184 3.198 57.959", "Sb -0.001 4.743 57.964", "Al -0.001 0.109 60.148", "Sb 2.184 1.654 60.146"]}, "notes_on_the_results": {"doubts": ["In HSE06 the DFT code warned of excitonic_instability. That is a numerical caution on a cell with little or no gap, and not a finding."]}, "run_times": ["r²SCAN relaxation of the perfect crystal, in the DFT code (2 atoms): 8 s on 8 vCPUs (AMD EPYC).", "a search of a boundary's structures on the learned potential PET-MAD (56 atoms): 66 s on 16 vCPUs (AMD EPYC).", "r²SCAN relaxation of a fault, with single points of it and of the perfect crystal, in the DFT code (56 atoms): 586 s on 16 vCPUs (Intel Xeon).", "r²SCAN relaxation of a fault under its strain or carriers, with single points of it and of the perfect crystal, in the DFT code (56 atoms): 833 s on 16 vCPUs (AMD EPYC).", "HSE06 single points on r²SCAN's structures, in the DFT code (56 atoms): 1,572 s on 16 vCPUs (Intel Xeon).", "PBEsol search for the perfect crystal's volume, in the DFT code (2 atoms): 4 s on 8 vCPUs (AMD EPYC).", "PBEsol single points on r²SCAN's structures, in the DFT code (56 atoms): 347 s on 16 vCPUs (AMD EPYC).", "LDA search for the perfect crystal's volume, in the DFT code (2 atoms): 4 s on 8 vCPUs (AMD EPYC).", "LDA single points on r²SCAN's structures, in the DFT code (56 atoms): 440 s on 32 vCPUs (Intel Xeon)."]}